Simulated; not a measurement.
{"property": "segregation of a dopant, solute or vacancy to a planar fault", "host": "InAs", "host_structure": "zinc-blende", "fault": "antiphase boundary on (1 1 0)", "guest": "Y on a site of In, neutral", "series": ["Guests on sites of In at the antiphase boundary on (1 1 0) in zinc-blende InAs"], "definition": "A segregation energy is that of the cell with the guest at a site, less that with it at the reference, 7.5 Å from the fault's middle. A negative one means that the fault binds the guest. The two elements change places across the boundary, so that as built like atoms bond, as many of each. As the clean fault relaxed, its two sides moved 0.6 Å sideways from the ideal structure's. The record is for this charge alone, which needn't be the stable one.", "method": "r²SCAN, with plane waves and PAW, in a fixed periodic cell of 128 sites, in which the faults lie 17 Å apart and the guest 10.6 Å from its images. The learned potential PET-MAD, which knows no charge, relaxed 16 starts, with the guest or its neighbours pushed off each site. r²SCAN relaxed every atom, from each ideal site and from a form off it, shaken and without symmetry. The plane waves faded out smoothly about a cutoff of 390 eV, with Gaussian smearing of 0.01 eV, and energies are taken to zero width. The k-mesh was 2×2×1, shifted off Γ. The DFT code's search for lower electronic states ran on each final structure, and included magnetic ones. HSE06 and PBEsol repeated the main sites as single points on r²SCAN's structures, at 300 and 300 eV. The structures were scaled by 0.996 for PBEsol, which brings the pure host to that functional's own volume. There is no spin–orbit coupling, and no vibration or temperature. Neighbours are listed out to 3.23 Å, or to 1.22 times the nearest one's distance if that is more.", "known_errors": "No segregation energy has been checked against a measurement. Wider or longer cells moved ten guests' energies by 0.003 eV (3%) on average, and at most by 0.019. A search with about three times the starts, and harder shakes, changed one of 32 cases drawn at random by over 0.01 eV: an interstitial H, by 0.08. None of those guests had a lone pair.", "doubts": ["Some of these results are doubtful; see the notes after them."], "segregation_energy_on_the_site_nearest_the_fault's_middle_eV": {"r2SCAN": 0.817, "HSE06": 0.818, "PBEsol": 0.739}, "agreement": "The methods agree on the sign. They span 0.079, or 10% of their mean size.", "lowest_site_near_the_fault": {"height_ang": -3.22, "segregation_energy_eV": {"r2SCAN": -0.079, "HSE06": -0.081, "PBEsol": -0.078}}, "sites": [{"height_ang": -1.04, "segregation_energy_eV": {"r2SCAN": 0.817, "HSE06": 0.818, "PBEsol": 0.739}, "r2SCAN": {"without_the_guest": {"neighbours_ang": "1 As at 2.645, 2 As at 2.674, 1 In at 2.766", "bader_charge_e": 0.59}, "neighbours_ang": "1 As at 2.739, 2 As at 2.769, 1 In at 3.029", "move_off_the_site_ang": 0.38, "bader_charge_e": 1.75, "gap_on_a_mesh_that_misses_the_band_edges_eV": 1.28}}, {"height_ang": -3.22, "segregation_energy_eV": {"r2SCAN": -0.079, "HSE06": -0.081, "PBEsol": -0.078}, "r2SCAN": {"without_the_guest": {"neighbours_ang": "2 As at 2.641, 1 As at 2.658, 1 As at 2.696", "bader_charge_e": 0.84}, "neighbours_ang": "2 As at 2.760, 1 As at 2.774, 1 As at 2.809", "move_off_the_site_ang": 0.07, "bader_charge_e": 1.82, "gap_on_a_mesh_that_misses_the_band_edges_eV": 1.29}}, {"height_ang": -5.46, "segregation_energy_eV": {"r2SCAN": 0.029}, "r2SCAN": {"without_the_guest": {"neighbours_ang": "2 As at 2.638, 2 As at 2.645", "bader_charge_e": 0.84}, "neighbours_ang": "1 As at 2.753, 2 As at 2.762, 1 As at 2.768", "move_off_the_site_ang": 0.02, "bader_charge_e": 1.82, "gap_on_a_mesh_that_misses_the_band_edges_eV": 1.29}}, {"height_ang": -7.54, "role": "the reference", "stands_at_eV": 0.0, "r2SCAN": {"without_the_guest": {"neighbours_ang": "3 As at 2.647, 1 As at 2.651", "bader_charge_e": 0.84}, "neighbours_ang": "3 As at 2.765, 1 As at 2.776", "move_off_the_site_ang": 0.03, "bader_charge_e": 1.82, "gap_on_a_mesh_that_misses_the_band_edges_eV": 1.3}}], "relaxation_volume_at_the_reference_from_the_cell's_pressure_r2SCAN_ang3": 10.6, "clean_fault_r2SCAN": {"energy_mJ_per_m2": 436, "expansion_along_the_normal_ang": 0.04, "volume_for_each_site_ang3": 28.57}, "perfect_crystal_r2SCAN": {"space_group": "F-43m (216)", "unstrained_cell_to_which_the_indices_refer": {"a_ang": 6.109, "b_ang": 6.109, "c_ang": 6.109, "alpha": 90.0, "beta": 90.0, "gamma": 90.0}, "bulk_modulus_at_fixed_shape_and_sites_GPa": 57, "unstrained_gap_eV": 0.09}, "structures_r2SCAN": {"about": "The atoms are those nearest the guest, in Å from it, with z along the fault's normal.", "cell_ang": [[8.64, -6.109, 0.0], [8.64, 6.109, 0.0], [0.0, 0.0, 34.639]], "at_a_height_of_-1.04_ang": ["Y 0.000 0.000 0.000", "As 0.000 -1.752 -2.105", "As 2.366 1.423 0.205", "As -2.366 1.423 0.205", "In 0.000 -2.089 2.193", "As 2.177 2.451 2.419", "As -2.177 2.451 2.419", "In 0.000 -0.155 -4.208", "In 2.213 2.997 -1.967", "In -2.213 2.997 -1.967", "In -2.185 -3.216 -1.947", "In 2.186 -3.216 -1.947", "In 4.381 -0.319 0.272", "In -4.381 -0.319 0.272", "As 0.000 -0.792 4.552", "In 0.000 4.010 2.339", "As 2.148 1.399 -4.101", "As -2.148 1.399 -4.101", "As 0.000 4.450 -2.023"], "at_the_reference": ["Y 0.000 0.000 0.000", "As -2.240 1.617 -0.104", "As 2.240 1.617 -0.104", "As 0.000 -1.569 -2.278", "As 0.000 -1.582 2.280", "In -2.169 -3.068 2.094", "In 2.169 -3.068 2.094", "In -2.189 3.105 2.066", "In 2.190 3.105 2.066", "In 4.349 0.039 -0.026", "In -4.349 0.039 -0.026", "In 0.000 0.047 4.360", "In 0.000 0.013 -4.381", "In -2.169 -3.064 -2.297", "In 2.169 -3.064 -2.297", "In -2.190 3.109 -2.279", "In 2.191 3.109 -2.279"]}, "notes_on_the_results": {"doubts": ["The two farthest sites differ by 0.029 eV, or 4% of the largest energy near the fault, so the reference is that uncertain."]}, "run_times": ["r²SCAN relaxation of the perfect crystal, in the DFT code (2 atoms): 10 s on 8 vCPUs (AMD EPYC).", "a search of a boundary's structures on the learned potential PET-MAD (32 atoms): 30 s on 16 vCPUs (AMD EPYC).", "r²SCAN relaxation of a fault, with single points of it and of the perfect crystal, in the DFT code (32 atoms): 606 s on 16 vCPUs (AMD EPYC 9755).", "a search of a guest's sites and forms on the learned potential PET-MAD (128 atoms): 73 s on 16 vCPUs (Intel Xeon).", "r²SCAN runs of the wide cell without a guest, in the DFT code, 2 runs (128 atoms): 19 to 507 s each on 16 vCPUs (AMD EPYC, Intel Xeon).", "r²SCAN relaxation and single point of a guest at one site, in the DFT code, 8 runs (128 atoms): 372 to 1,088 s each on 16 vCPUs (AMD EPYC, AMD EPYC 9755, Intel Xeon).", "HSE06 single points on r²SCAN's structures, in the DFT code (128 atoms): 1,541 s on 32 vCPUs (Intel Xeon).", "PBEsol search for the perfect crystal's volume, in the DFT code (2 atoms): 4 s on 8 vCPUs (AMD EPYC).", "PBEsol single points on r²SCAN's structures, in the DFT code, 3 runs (128 atoms): 134 to 178 s each on 16 vCPUs (AMD EPYC 9755, Intel Xeon)."]}